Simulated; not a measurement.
{"formula": "Ge2(BF4)F3", "space_group": "Pnma", "property": "Bader charges", "method": {"name": "r²SCAN+rVV10, with Bader's analysis of the density", "program": "our DFT code", "known_error": "In our tests on over 100 crystals, our DFT code's and VASP's mean charges of an element differed by 0.01 e in the median, and by about 0.3 e at most, in perchlorates, where our DFT code's match a calculation with all the electrons."}, "notes": ["Sites are numbered by element in the order of the structure's list, and are given only where an element's atoms differ by 0.05 e or more.", "A Bader charge is not an oxidation state: in a salt it's usually smaller, and in an alloy it also counts how the atoms share the space.", "Our own script averages the atoms' charges, and gives any maximum of the density on a bond between two like atoms of a non-metal or metalloid to those atoms.", "The remaining notes are on the crystal's structure and ground state.", "The gap of a halide in r²SCAN+rVV10 is typically 25 to 35% too narrow, by our tests."], "structure": {"cell": {"a": 7.919, "b": 5.096, "c": 13.314}, "sites": [["Ge", "4c", 0.0143, 0.25, 0.1793], ["Ge", "4c", 0.2754, 0.25, 0.9454], ["B", "4c", 0.1858, 0.25, 0.6283], ["F", "4c", 0.0835, 0.25, 0.0342], ["F", "4c", 0.2129, 0.25, 0.5236], ["F", "4c", 0.343, 0.25, 0.6772], ["F", "8d", 0.096, 0.0238, 0.6535], ["F", "8d", 0.1575, -0.0003, 0.86]], "relaxed_in": "r²SCAN+rVV10", "starting_structure": "a guess, made by putting other elements into another crystal's structure, and relaxing or resizing it with learned potentials"}, "values": {"mean_charges_e": {"Ge": 1.59, "B": 2.52, "F": -0.81}, "charges_of_unlike_sites_e": {"F1": -0.75, "F2": -0.86, "F3": -0.86, "F4": -0.87, "F5": -0.75}, "mean_basin_volumes_Å3": {"Ge": 17.2, "B": 1.0, "F": 14.1}}, "ground_state": {"method": "r²SCAN+rVV10", "program": "our DFT code", "energy_above_hull_meV_per_atom": 0, "magnetic_order": "none"}, "run_times": {"this_property": ["Our DFT code, r²SCAN+rVV10 single point with Bader charges (40 atoms, 80 k-points): 30 s on 16 vCPUs (AMD EPYC)."]}}